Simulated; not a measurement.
{"formula": "Y7Au2S2", "space_group": "Imm2", "property": "magnetic ground state among collinear orders", "method": {"name": "r²SCAN", "program": "dft", "known_error": "On metals with no moment on V to Ni or in an f shell in our tests, it told rightly whether a magnet has a net moment or is an antiferromagnet in 4 of 7, gave moments to 7 of 18 that have no magnetic order, and made weak magnets' moments several times too large. Its competing phases and elements may have used any of our builds. Put on one zero, their energies agreed within 0.13 meV per atom in nine of ten, but about one magnetic run in fifty ended in another state."}, "notes": ["The moments are spins alone, and a site's is that within a sphere whose radius is about 0.4 of its atom's shortest bond.", "A label such as Y1 counts that element's sites, in the structure's order.", "The values with spin–orbit coupling rest on a further run, with no atom moved and the spins started along c. All the others leave it out.", "The polarisation is averaged over about 0.1 eV.", "r²SCAN can give a metal moments that are too large, or that the real one lacks, and can choose the wrong order."], "caution": "Some of these results are doubtful; see the notes after them.", "structure": {"cell": {"a": 3.897, "b": 15.081, "c": 9.453}, "sites": [["Y", "2a", 0, 0, 0], ["Y", "4d", 0, 0.1107, 0.3972], ["Y", "4d", 0, 0.3174, 0.6045], ["Y", "4d", 0, 0.373, 0.2359], ["Au", "4d", 0, 0.2385, 0.8982], ["S", "2a", 0, 0, 0.6497], ["S", "2b", 0, 0.5, 0.7438]], "relaxed_in": "r²SCAN", "starting_structure": "a guess, made by putting other elements into a structure that a learned potential had relaxed, and scaling its cell"}, "values": {"magnetic_order": "ferromagnetic", "kind_of_order_is_decided_in_this_method": false, "net_moment_μB_per_formula_unit": 3.09, "magnetisation_T": 0.13, "site_moments_μB": {"Y1": 0.2, "Y2": 0.27, "Y3": 0.13, "Y4": 0.09, "Au": 0.04}, "spin_polarisation_at_fermi_level_percent": 25, "with_spin_orbit": {"sizes_of_spin_moments_μB": {"Y": {"from": 0.08, "to": 0.27}}, "net_spin_moment_μB_per_formula_unit": 3.05}, "without_it_on_the_same_k_points": {"sizes_of_spin_moments_μB": {"Y": {"from": 0.08, "to": 0.27}}, "net_spin_moment_μB_per_formula_unit": 2.99}, "list_of_orders": [{"order": "parallel spins", "energy_meV_per_magnetic_atom": 0}, {"order": "spins opposed in half of the Y2–Y3 pairs at 3.68 Å and all of the Y1–Y2 pairs at 5.94 Å", "energy_meV_per_magnetic_atom": 4.4}, {"order": "spins opposed in all of the Y2–Y3 pairs at 3.68 Å and none of the Y1–Y2 pairs at 5.94 Å", "energy_meV_per_magnetic_atom": 8.1}]}, "ground_state": {"method": "r²SCAN", "program": "dft", "energy_above_hull_meV_per_atom": 97}, "notes_on_the_results": {"notes": ["By their coarse meshes of k-points, the list's energies can be several meV off.", "The magnetic order is undecided, since the lowest states are too close to rank with confidence. One of them has opposed spins and no net moment, and the values are for another. The pairs that S bridges at over 140° are Y–S–Y at 5.66 Å (143°) and 5.94 Å (145°).", "This is the lowest state found from ten collinear starts. The list's distances and energies, per magnetic atom, are from rougher runs with fewer k-points, on the structure relaxed from parallel spins. With the two compared states relaxed and with the full k-points, the best other state lies 2.1 meV per magnetic atom higher. Most of the moment lies outside the spheres of the atoms that count as magnetic, so these energies aren't couplings between those atoms' spins. The list leaves out the state without moments, which lies at +40. The atoms that count as magnetic here are 3/7 of the Y.", "The best other state has relaxed into a structure that differs from the ground state's by shifts of up to 0.11 Å. A start with parallel spins that is relaxed from there falls into another state of its spins, and reaches no clearly lower form."]}}